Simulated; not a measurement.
{"formula": "RhAl4Ge", "space_group": "I4_1/amd", "property": "orbital make-up of the electronic states", "method": {"name": "r²SCAN, with Löwdin's projections of the states", "program": "our DFT code", "known_error": "In our tests on 61 crystals, our DFT code and VASP agreed within 0.05 eV on a centre and 1 point on a share nine times in ten, but another choice of orbitals often changes a share by 10 to 60% of itself, and typically moves a centre by 0.1 eV, or by 0.3 for an early metal's d and 0.7 for a metal's p."}, "notes": ["Our DFT code projects the states on free atoms' orbitals, made orthogonal by Löwdin's method, and our own script averages over energy, so counts and shares are approximate.", "A shell's centre is the mean energy of the middle 80% of its filled states, over all its element's atoms, and its marks are the means around their 10% and 90% points. Its count includes its share of the bonds, so a formally empty shell has one too.", "Energies are from the Fermi level, and states are counted down to −12 eV, or −17 for Al 3p, Ge 4s and Ge 4p. A shell may have gaps between its marks, so its centre is a mean and needn't be a level. Weight in a distant band can pull a mark far out, and the centre too.", "Densities of states are of both spins, and are converged to about 5%, except beside narrow peaks and in dips. Those at the Fermi level are averaged over about 0.1 eV, so beside a steep edge they take in its tail.", "The rest of the states lies in shells that aren't named, such as most elements' outer s, or in no orbital, as between the atoms. Most metals' empty p shells aren't projected on, so their neighbours' counts and shares take in part of that weight."], "values": {"filled_shells": {"Rh 4d": {"electrons_per_atom": 8.6, "centre_eV": -3.38, "lower_mark_eV": -5.0, "upper_mark_eV": -1.9}, "Al 3p": {"electrons_per_atom": 1.9, "centre_eV": -3.93, "lower_mark_eV": -9.0, "upper_mark_eV": -0.8}, "Ge 4s": {"electrons_per_atom": 1.3, "centre_eV": -9.09, "lower_mark_eV": -11.3, "upper_mark_eV": -3.4}, "Ge 4p": {"electrons_per_atom": 3.2, "centre_eV": -3.86, "lower_mark_eV": -7.2, "upper_mark_eV": -1.1}}, "states_at_the_fermi_level_per_eV_per_atom": 0.27, "mean_states_per_eV_per_atom_in_ranges_from_the_fermi_level": {"−1.5 to 0 eV": 0.31, "−0.3 to 0 eV": 0.28, "0 to 0.3 eV": 0.24, "0 to 1.5 eV": 0.22}, "shares_at_the_fermi_level_percent": {"Al 3p": 56, "Ge 4p": 15, "Rh 4d": 9, "Ge 4s": 2, "the rest": 18}, "states_at_the_fermi_level_per_eV_per_atom_of_its_element": {"Rh 4d": 0.14, "Al 3p": 0.23, "Ge 4s": 0.029, "Ge 4p": 0.25}}, "structure": {"origin_choice": 2, "cell": {"a": 5.971, "c": 11.774}, "sites": [["Rh", "4a", 0, 0.75, 0.125], ["Al", "16f", 0.2272, 0, 0], ["Ge", "4b", 0, 0.25, 0.375]], "relaxed_in": "r²SCAN", "starting_structure": "a guess, made by putting other elements into another crystal's structure, and relaxing or resizing it with learned potentials"}, "ground_state": {"method": "r²SCAN", "program": "our DFT code", "energy_above_hull_meV_per_atom": 5, "magnetic_order": "none"}, "notes_on_the_results": {"notes": ["Within 1.5 eV of the Fermi level the density of states, per eV and atom and averaged over about 0.1 eV, is highest (0.45) at the lower end of that range. Within 1.5 eV of the Fermi level it is lowest (0.14) at +0.70 eV."]}, "run_times": {"this_property": ["Our DFT code, r²SCAN single point with density of states (12 atoms, 7×7×7 k-mesh, 13×13×13 k-mesh for the density of states): 14 s on 16 vCPUs (AMD EPYC)."]}}